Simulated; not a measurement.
{"material": "P4₂/mnm RuO₂(100) on Fm-3m HfO₂(111)", "family": "metals on semiconductors and insulators", "design": {"substrate": "HfO2 Fm-3m", "film": "RuO2", "fit": 1}, "method": "One abrupt interface between two stoichiometric slabs in vacuum, at 0 K, with the film strained to the substrate. Indices are on the axes of each space group's standard setting. Each crystal was relaxed beforehand in r²SCAN+rVV10 in VASP. The learned potential PET-MAD ranked its faces and endings, and with D3 chose the arrangement, and but for magnetic metals and some other magnets set the film's thinning and inner displacements and each slab's far face, which DFT holds as they are. r²SCAN+rVV10 in our DFT code (PAW, 480 eV, dipole correction) relaxed up to 6 Å on each side of the interface, and the same atoms of each slab alone, for up to three pairs of endings. The values are those of the pair with the highest work of separation less the cost of its two cuts, which is the potential's less what the bare slabs gain in DFT. Band edges are those of the unstrained bulk crystals in HSE06, plus any spin–orbit shift from r²SCAN in VASP, lined up by the atoms' potentials in each slab's middle, and followed to the interface along any field there.", "check_against_measurements": {"summary": "The barriers were compared with published measurements on 249 pairs, whatever face was measured and with a pair's two barriers related by its measured gap, and were 0.45 eV off for electrons and 0.53 for holes (root mean square), with the largest misses on wide gaps. Their differences between two substrates under one metal beat predicting none, though for electrons only narrowly without the gaps of over 5 eV, but those between two metals on one substrate didn't: they were 0.44 eV off against 0.38, though 70% of those measured at 0.2 eV or more had the right sign. The works were compared with those of 62 pairs, mostly from liquid drops on ceramics or glass and then raised by 28% (the median by which the solid metals' calculated surface energies exceed their liquids' measured surface tensions), and were 0.76 J/m² too high on average, most of all on nitrides, SiC and diamond, and their differences were worse than predicting none (1.04 against 0.54 J/m²). The dipole is unchecked. Where two metals' barriers were calculated to differ by 0.65 eV or more, the measured difference was typically a third of that, so a ranking of metals is the calculation's, and may not hold in real contacts. The 25 electron barriers that were calculated at 0.6 eV or less, with 1.5 eV or more for holes, were 0.5 eV too low on average. About a fifth of the library was added after this comparison: most of its magnets, ordered alloys and semimetals, every crystal of over 24 atoms, and those with Pr, Nd or a noble gas. Eleven electron barriers with those metals, seven of them Cr's, were then 0.77 eV off, or 0.43 without Cr on BN, which was 2.2 eV too low. Three more were stopped unfinished.", "properties": {"electron barrier": {"bar": "missed, with an error in a change of substrate of 0.63 eV, against a bar of 0.40 and 1.31 for predicting no change", "least_change_taken_as_resolved": "0.65 eV"}, "hole barrier": {"bar": "missed, with an error in a change of substrate of 0.80 eV, against a bar of 0.40 and 1.71 for predicting no change", "least_change_taken_as_resolved": "0.8 eV"}}, "failed": {"a barrier's change between two metals on one substrate": "an error of 0.44 eV, against a bar of 0.40 and 0.38 for predicting no change", "work of separation": "an error in a change of 1.04 J/m², against a bar of 0.45 and 0.54 for predicting no change"}}, "known_limit": "Against measurements of liquid metals on crystals with a gap, this method's works of separation did worse than predicting no change. They are those of ideal, clean faces, and can be many times the measured ones, above all on diamond, SiC and nitrides. Our DFT code often warns that a k-mesh, which is shifted off Γ, lacks the crystal's symmetry. For 107 bulk crystals with that warning, the HSE06 gaps were within 0.1 eV of VASP's. Its effect on the slabs is untested.", "warnings": ["Nothing tests how far the two crystals would react in time, or whether this interface could be grown. Other faces, endings or oxygen contents can give very different values."], "caution": "Some of these results are doubtful; see the notes after them.", "substrate": {"formula": "HfO2", "space_group": "Fm-3m", "lattice_lengths_A": [5.038, 5.038, 5.038], "face": "(111)", "cells_in_the_ending": 1, "outer_planes_before_relaxing": "O, Hf at 0.7 Å, O at 1.5 Å, O at 2.9 Å", "on_the_relaxed_bare_face": "each element's outermost atom lies at a depth of 0.0 Å for O and 0.8 Å for Hf", "hse06_gap_eV": 5.43, "r2scan_rvv10_gap_without_spin_orbit_coupling_eV": 4.29, "spin_orbit_coupling_included": true, "bare_ionisation_energy_eV": 7.87, "bare_electron_affinity_eV": 2.44}, "film": {"formula": "RuO2", "space_group": "P4_2/mnm", "lattice_lengths_A": [4.469, 4.469, 3.11], "face": "(100)", "cells_in_the_ending": 1, "outer_planes_before_relaxing": "O, Ru at 0.9 Å, O at 1.7 Å, O at 2.2 Å", "on_the_relaxed_bare_face": "each element's outermost atom lies at a depth of 0.0 Å for O and 1.0 Å for Ru", "note": "The lattice lengths are the unstrained crystal's, and the bare levels the strained film's.", "bare_work_function_eV": 5.8}, "fit": "4 cells of RuO₂(100) on 5 of HfO₂(111), with [001] along [1-21], in 55.0 Å² and 177 atoms; the film is strained by −0.4% and −0.8% in the plane and +0.6% along its normal", "values": {"electron_barrier_eV": 3.33, "hole_barrier_eV": 2.1, "work_of_separation_J_per_m2": 2.07, "shortest_distance_across_A": 1.89, "interface_dipole_eV": 0.03}, "standard_errors": {}, "definitions": {"electron_barrier_eV": "The substrate's conduction edge less the Fermi level.", "hole_barrier_eV": "The Fermi level less the substrate's valence edge.", "work_of_separation_J_per_m2": "The energy to part the interface into two relaxed slabs, with the film still strained.", "shortest_distance_across_A": "The shortest distance between an atom of the substrate and one of the film.", "interface_dipole_eV": "How far joining raises the film's levels against the substrate's, from where a common vacuum level puts them."}, "search": ["the learned potential PET-MAD, with D3's dispersion, relaxed 32 placings, and has a work of separation of 1.92 J/m² for this one", "HfO₂ ends, before relaxing and in one cell of its face, in O, Hf at 0.7 Å, O at 1.5 Å, O at 2.9 Å", "RuO₂ ends, before relaxing and in one cell of its face, in O, Ru at 0.9 Å, O at 1.7 Å, O at 2.2 Å"], "other_endings": [], "bonding": "shortest distance across 1.89 Å (Ru–O, the film's atom first); contacts within 1.17 times their covalent radii and 0.7 Å of both atoms' shortest: Ru–O 7.3 per nm² at 1.89–2.16 Å, O–Hf 9.1 per nm² at 2.04–2.49 Å", "structure": {"cell_A": [[0.0, 6.17, 0.0], [-8.906, -3.085, 0.0], [0.0, 0.0, 48.0]], "symbols": "O Hf O O Hf O O Hf O O Hf O O Hf O O Hf O O Hf O O Hf O O Hf O O Hf O O Hf O O Hf O O Hf O O Hf O O Hf O O Hf O O Hf O O Hf O O Hf O O Hf O O Hf O O Hf O O Hf O O Hf O O Hf O O Hf O O Hf O O Hf O O Hf O O Hf O O Hf O O Hf O O Hf O O Hf O O Hf O O Ru O O Ru O O Ru O O Ru O O Ru O O Ru O O Ru O O Ru O O Ru O O Ru O O Ru O O Ru O O Ru O O Ru O O Ru O O Ru O O Ru O O Ru O O Ru O O Ru O O Ru O O Ru O O Ru O O Ru O", "substrate_atoms": 105, "positions_from_the_learned_potential_A": [[-7.12, 2.06, 7.38], [-7.13, -0.01, 8.18], [-5.34, 1.03, 8.91], [-7.12, -0.0, 10.31], [-5.35, 1.03, 11.05], [-7.12, 2.06, 11.78], [-5.34, 1.03, 13.25], [-7.12, 2.06, 13.98], [-7.12, 0.0, 14.7], [-7.12, 2.06, 16.16], [-7.12, 0.0, 16.89], [-5.34, 1.03, 17.61], [-7.12, 0.0, 19.07], [-5.34, 1.03, 19.79], [-7.12, 2.06, 20.52], [-5.3, 1.02, 21.92], [-7.1, 2.07, 22.65], [-7.1, 0.13, 23.4], [-7.13, 2.1, 25.11], [-7.19, 0.12, 25.67], [-4.72, 1.19, 26.52], [-3.56, 2.06, 7.38], [-3.57, -0.01, 8.18], [-1.78, 1.03, 8.91], [-3.56, -0.0, 10.31], [-1.79, 1.03, 11.05], [-3.56, 2.06, 11.78], [-1.78, 1.03, 13.25], [-3.56, 2.06, 13.98], [-3.56, 0.0, 14.7], [-3.56, 2.06, 16.16], [-3.56, 0.0, 16.89], [-1.78, 1.03, 17.61], [-3.56, 0.0, 19.07], [-1.78, 1.03, 19.79], [-3.56, 2.06, 20.52], [-1.83, 0.91, 22.01], [-3.56, 2.09, 22.79], [-3.8, 0.15, 23.72], [-3.52, 2.85, 24.81], [-3.54, -0.27, 25.77], [-1.96, 1.0, 25.41], [-5.34, -1.03, 7.38], [-5.35, 3.08, 8.18], [-3.56, 4.11, 8.91], [-5.34, 3.08, 10.31], [-3.57, 4.11, 11.05], [-5.34, -1.03, 11.78], [-3.56, 4.11, 13.25], [-5.34, -1.03, 13.98], [-5.34, 3.09, 14.7], [-5.34, -1.03, 16.16], [-5.34, 3.09, 16.89], [-3.56, 4.11, 17.61], [-5.34, 3.09, 19.07], [-3.56, 4.11, 19.79], [-5.34, -1.03, 20.52], [-3.57, 4.2, 22.08], [-5.37, -0.96, 22.73], [-5.44, 3.03, 23.42], [-5.63, -1.11, 25.02], [-5.29, 3.07, 25.62], [-4.2, 4.33, 26.95], [-8.9, -1.03, 7.38], [-0.0, 6.16, 8.18], [-7.12, -2.06, 8.91], [-8.91, 3.08, 10.31], [-7.13, -2.06, 11.05], [-0.0, 2.06, 11.78], [-7.12, -2.06, 13.25], [0.0, 2.06, 13.98], [-0.0, 0.0, 14.7], [0.0, 2.06, 16.16], [-0.0, 0.0, 16.89], [-7.12, -2.06, 17.61], [-0.0, 0.0, 19.07], [-7.12, -2.06, 19.79], [0.0, 2.06, 20.52], [-7.13, -2.03, 21.97], [-8.88, -1.08, 22.68], [-8.89, 3.05, 23.5], [-8.69, -0.97, 24.86], [-0.24, 6.04, 25.64], [-8.62, -1.97, 27.12], [-1.78, 5.14, 7.38], [-1.78, 3.08, 8.18], [-8.9, 1.03, 8.91], [-1.78, 3.08, 10.31], [-0.01, 4.11, 11.05], [-1.78, 5.14, 11.78], [-0.0, 4.11, 13.25], [-1.78, 5.14, 13.98], [-1.78, 3.09, 14.7], [-1.78, 5.14, 16.16], [-1.78, 3.09, 16.89], [-0.0, 4.11, 17.61], [-1.78, 3.09, 19.07], [0.0, 4.11, 19.79], [-1.78, 5.14, 20.52], [-0.0, 4.14, 21.94], [-1.72, 5.07, 22.67], [-1.67, 2.97, 23.27], [-1.85, 4.86, 24.86], [-1.59, 2.93, 25.55], [-0.02, 4.14, 26.6], [-8.38, 1.23, 40.62], [-7.81, -0.32, 39.68], [-6.84, 1.23, 38.83], [-0.19, 2.77, 38.31], [-1.05, 4.32, 37.42], [-6.37, -0.31, 36.54], [-8.6, 1.23, 36.05], [-7.74, -0.31, 35.17], [-6.9, 1.24, 34.26], [-0.22, 2.78, 33.82], [-1.07, 4.32, 32.92], [-6.37, -0.31, 32.05], [-8.6, 1.23, 31.56], [-7.74, -0.31, 30.67], [-6.84, 1.24, 29.83], [-0.2, 2.76, 29.29], [-1.11, 4.28, 28.43], [-6.54, -0.3, 27.56], [-3.93, 1.23, 40.62], [-3.36, -0.32, 39.68], [-2.38, 1.23, 38.83], [-4.64, -0.31, 38.31], [-5.5, 1.23, 37.42], [-1.92, -0.31, 36.54], [-4.14, 1.23, 36.05], [-3.29, -0.31, 35.17], [-2.45, 1.24, 34.26], [-4.68, -0.31, 33.82], [-5.52, 1.24, 32.92], [-1.92, -0.31, 32.05], [-4.15, 1.24, 31.54], [-3.28, -0.3, 30.67], [-2.4, 1.23, 29.8], [-4.62, -0.25, 29.27], [-5.58, 1.24, 28.4], [-1.91, -0.36, 27.42], [-8.38, -1.86, 40.62], [-7.81, 2.77, 39.68], [-6.84, -1.86, 38.83], [-0.19, 5.86, 38.31], [-1.05, 1.23, 37.42], [-6.37, 2.77, 36.54], [-8.6, -1.86, 36.05], [-7.74, 2.77, 35.17], [-6.9, -1.85, 34.26], [-0.22, 5.86, 33.82], [-1.07, 1.24, 32.92], [-6.37, 2.78, 32.05], [-8.6, -1.85, 31.55], [-7.74, 2.77, 30.68], [-6.86, -1.85, 29.82], [-0.2, 5.8, 29.3], [-1.04, 1.18, 28.45], [-6.3, 2.86, 27.53], [-3.93, 4.31, 40.62], [-3.36, 2.77, 39.68], [-2.38, 4.31, 38.83], [-4.64, 2.77, 38.31], [-5.5, -1.85, 37.42], [-1.92, 2.77, 36.54], [-4.14, 4.31, 36.05], [-3.29, 2.77, 35.17], [-2.45, 4.32, 34.26], [-4.68, 2.78, 33.82], [-5.52, -1.85, 32.92], [-1.93, 2.78, 32.04], [-4.16, 4.32, 31.54], [-3.3, 2.78, 30.65], [-2.41, 4.32, 29.8], [-4.64, 2.79, 29.24], [-5.52, -1.79, 28.47], [-1.97, 2.71, 27.56]], "relaxed_positions_A": [[-7.12, 2.06, 7.38], [-7.13, -0.01, 8.18], [-5.34, 1.03, 8.91], [-7.12, -0.0, 10.31], [-5.35, 1.03, 11.05], [-7.12, 2.06, 11.78], [-5.34, 1.03, 13.25], [-7.12, 2.06, 13.98], [-7.12, 0.0, 14.7], [-7.12, 2.06, 16.16], [-7.12, 0.0, 16.89], [-5.34, 1.03, 17.61], [-7.12, 0.0, 19.07], [-5.34, 1.03, 19.79], [-7.12, 2.06, 20.52], [-5.3, 1.02, 21.93], [-7.1, 2.06, 22.66], [-7.1, 0.12, 23.4], [-7.12, 2.1, 25.09], [-7.2, 0.12, 25.67], [-4.68, 1.21, 26.52], [-3.56, 2.06, 7.38], [-3.57, -0.01, 8.18], [-1.78, 1.03, 8.91], [-3.56, -0.0, 10.31], [-1.79, 1.03, 11.05], [-3.56, 2.06, 11.78], [-1.78, 1.03, 13.25], [-3.56, 2.06, 13.98], [-3.56, 0.0, 14.7], [-3.56, 2.06, 16.16], [-3.56, 0.0, 16.89], [-1.78, 1.03, 17.61], [-3.56, 0.0, 19.07], [-1.78, 1.03, 19.79], [-3.56, 2.06, 20.52], [-1.83, 0.91, 22.0], [-3.55, 2.09, 22.79], [-3.77, 0.13, 23.7], [-3.51, 2.84, 24.8], [-3.54, -0.26, 25.77], [-1.95, 0.99, 25.37], [-5.34, -1.03, 7.38], [-5.35, 3.08, 8.18], [-3.56, 4.11, 8.91], [-5.34, 3.08, 10.31], [-3.57, 4.11, 11.05], [-5.34, -1.03, 11.78], [-3.56, 4.11, 13.25], [-5.34, -1.03, 13.98], [-5.34, 3.09, 14.7], [-5.34, -1.03, 16.16], [-5.34, 3.09, 16.89], [-3.56, 4.11, 17.61], [-5.34, 3.09, 19.07], [-3.56, 4.11, 19.79], [-5.34, -1.03, 20.52], [-3.57, 4.19, 22.07], [-5.37, -0.97, 22.74], [-5.44, 3.04, 23.42], [-5.61, -1.1, 25.01], [-5.28, 3.07, 25.62], [-4.21, 4.33, 26.94], [-8.9, -1.03, 7.38], [-0.0, 6.16, 8.18], [-7.12, -2.06, 8.91], [-8.91, 3.08, 10.31], [-7.13, -2.06, 11.05], [-0.0, 2.06, 11.78], [-7.12, -2.06, 13.25], [0.0, 2.06, 13.98], [0.0, 0.0, 14.7], [0.0, 2.06, 16.16], [0.0, 0.0, 16.89], [-7.12, -2.06, 17.61], [0.0, 0.0, 19.07], [-7.12, -2.06, 19.79], [0.0, 2.06, 20.52], [-7.12, -2.03, 21.97], [-8.88, -1.07, 22.68], [-8.9, 3.05, 23.5], [-8.68, -0.98, 24.85], [-0.23, 6.04, 25.63], [-8.63, -1.96, 27.11], [-1.78, 5.14, 7.38], [-1.78, 3.08, 8.18], [-8.9, 1.03, 8.91], [-1.78, 3.08, 10.31], [-0.01, 4.11, 11.05], [-1.78, 5.14, 11.78], [0.0, 4.11, 13.25], [-1.78, 5.14, 13.98], [-1.78, 3.09, 14.7], [-1.78, 5.14, 16.16], [-1.78, 3.09, 16.89], [0.0, 4.11, 17.61], [-1.78, 3.09, 19.07], [0.0, 4.11, 19.79], [-1.78, 5.14, 20.52], [0.0, 4.15, 21.94], [-1.73, 5.08, 22.68], [-1.67, 2.98, 23.27], [-1.84, 4.84, 24.87], [-1.59, 2.91, 25.57], [-0.0, 4.14, 26.59], [-8.39, 1.22, 40.59], [-7.82, -0.32, 39.66], [-6.85, 1.22, 38.8], [-0.2, 2.77, 38.28], [-1.06, 4.31, 37.4], [-6.38, -0.32, 36.51], [-8.61, 1.22, 36.02], [-7.75, -0.32, 35.14], [-6.92, 1.23, 34.24], [-0.24, 2.77, 33.8], [-1.09, 4.31, 32.9], [-6.4, -0.31, 32.03], [-8.63, 1.22, 31.53], [-7.76, -0.32, 30.65], [-6.87, 1.23, 29.8], [-0.22, 2.75, 29.27], [-1.12, 4.27, 28.43], [-6.53, -0.31, 27.55], [-3.94, 1.22, 40.59], [-3.37, -0.32, 39.66], [-2.4, 1.22, 38.8], [-4.65, -0.32, 38.28], [-5.52, 1.23, 37.4], [-1.93, -0.32, 36.51], [-4.16, 1.22, 36.02], [-3.3, -0.32, 35.14], [-2.46, 1.23, 34.24], [-4.69, -0.31, 33.8], [-5.54, 1.23, 32.9], [-1.95, -0.32, 32.02], [-4.18, 1.23, 31.53], [-3.3, -0.3, 30.65], [-2.42, 1.22, 29.78], [-4.62, -0.27, 29.25], [-5.59, 1.24, 28.41], [-1.93, -0.37, 27.43], [-8.39, -1.86, 40.59], [-7.82, 2.76, 39.66], [-6.85, -1.86, 38.8], [-0.2, 5.85, 38.28], [-1.06, 1.23, 37.4], [-6.38, 2.77, 36.51], [-8.61, -1.86, 36.02], [-7.75, 2.77, 35.14], [-6.92, -1.85, 34.24], [-0.24, 5.86, 33.8], [-1.09, 1.23, 32.9], [-6.4, 2.77, 32.02], [-8.63, -1.86, 31.54], [-7.76, 2.77, 30.65], [-6.88, -1.85, 29.79], [-0.2, 5.79, 29.28], [-1.07, 1.17, 28.44], [-6.33, 2.85, 27.52], [-3.94, 4.31, 40.59], [-3.37, 2.76, 39.66], [-2.4, 4.31, 38.8], [-4.65, 2.77, 38.28], [-5.52, -1.86, 37.4], [-1.93, 2.77, 36.51], [-4.16, 4.31, 36.02], [-3.3, 2.77, 35.14], [-2.46, 4.32, 34.24], [-4.69, 2.77, 33.8], [-5.54, -1.86, 32.9], [-1.95, 2.77, 32.02], [-4.18, 4.32, 31.52], [-3.32, 2.77, 30.63], [-2.43, 4.32, 29.78], [-4.66, 2.77, 29.23], [-5.54, -1.81, 28.45], [-1.99, 2.7, 27.57]], "largest_force_eV_per_A": 0.032}, "notes_on_the_results": {"warnings": ["The joined cell has rearranged, moving an atom of O in HfO₂ by 1.7 Å, and another search could end elsewhere.", "The crystals have begun to react or mix, and the values include that. These atoms have lost at least half of their shortest bonds to their own crystal, and are bonded to the other: 1 O of HfO₂ (from Hf to Ru)."]}, "run_times": ["structure search with the learned potential PET-MAD and D3 (177 atoms): 778 s on 16 vCPUs (AMD EPYC).", "r²SCAN+rVV10 potentials and edges of a bulk crystal in our DFT code (3 atoms): 7 s on 16 vCPUs (Intel Xeon).", "HSE06 band edges of a bulk crystal in our DFT code (3 atoms): 8 s on 16 vCPUs (Intel Xeon).", "r²SCAN+rVV10 relaxation of a slab in our DFT code, 3 runs (72 to 177 atoms): 58 to 676 s each on 16 vCPUs (AMD EPYC).", "r²SCAN+rVV10 single point of a slab in our DFT code (177 atoms): 442 s on 60 vCPUs (AMD EPYC).", "r²SCAN+rVV10 single point of a slab in our DFT code, 2 runs (72 to 105 atoms): 60 to 83 s each on 16 vCPUs (AMD EPYC)."]}